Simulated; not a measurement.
{"formula": "Zr6Zn6N", "space_group": "Fd-3m", "property": "orbital make-up of the electronic states", "method": {"name": "r²SCAN, with Löwdin's projections of the states", "program": "our DFT code", "known_error": "In our tests on 61 crystals, our DFT code and VASP agreed within 0.05 eV on a centre and 1 point on a share nine times in ten, but another choice of orbitals often changes a share by 10 to 60% of itself, and typically moves a centre by 0.1 eV, or by 0.3 for an early metal's d and 0.7 for a metal's p."}, "notes": ["Our DFT code projects the states on free atoms' orbitals, made orthogonal by Löwdin's method, and our own script averages over energy, so counts and shares are approximate."], "caution": "The crystal's structure or ground state is in some doubt; see the notes after the results.", "structure": {"origin_choice": 2, "cell": {"a": 12.027}, "sites": [["Zr", "48f", 0.4345, 0.125, 0.125], ["Zn", "16c", 0, 0, 0], ["Zn", "32e", 0.2054, 0.2054, 0.2054], ["N", "8b", 0.375, 0.375, 0.375]], "relaxed_in": "r²SCAN", "starting_structure": "a guess, made by putting other elements into another crystal's structure, and relaxing or resizing it with learned potentials"}, "values": {"filled_shells": null, "shares_at_the_fermi_level_percent": null}, "ground_state": {"method": "r²SCAN", "program": "our DFT code", "energy_above_hull_meV_per_atom": 5, "magnetic_order": "ferromagnetic", "kind_of_order_is_decided_in_this_method": false}, "notes_on_the_results": {"notes": ["A run for this analysis departs from the ground state's: a moment differs by 0.15 μB. So one of the two isn't converged, or they are in different states. For that reason its figures, which follow, don't count as the crystal's values. Filled states per atom, of the shells that this analysis covers, with their centre, and in brackets their mean energies around the 10% and the 90% mark: Zr 4d, 3.2 electrons at −1.60 eV (−4.84 to −0.23); Zn 3d, 9.9 electrons at −7.26 eV (−7.81 to −6.79); N 2p, 4.1 electrons at −4.56 eV (−5.20 to −2.79). Energies are from the Fermi level, and states are counted down to −12 eV, or −17 for Zn 3d. A shell may have gaps between its marks, and a little weight in a distant band can pull either one far out.", "A run for this analysis departs from the ground state's: a moment differs by 0.15 μB. So one of the two isn't converged, or they are in different states. For that reason its figures, which follow, don't count as the crystal's values. States at the Fermi level, per eV and per atom of each element: Zr 4d 1.357, Zn 3d 0.021 and N 2p 0.042. So the states there are 82% Zr 4d, 1% Zn 3d and 17% in other orbitals. All the states, of both spins, per eV and atom: 0.768 at the Fermi level. Below it they average 0.788 over 0.3 eV and 0.795 over 1.5 eV, and above it 0.840 and 0.462. Within 1.5 eV of the Fermi level, and averaged over about 0.1 eV, that density is highest (0.97) at −0.40 eV, and stays above half of that from −1.58 to +0.42 eV, which reaches beyond those 1.5 eV. It is lowest (0.17) at +0.65 eV.", "The remaining notes are on the crystal's structure and ground state.", "The magnetic order is undecided, since the lowest states are too close to rank with confidence. DFT often gives a metal weak moments that the real one lacks, so this one's may not be real."]}, "run_times": {"this_property": ["Our DFT code, r²SCAN single point with density of states, 2 runs (26 atoms, 10×10×10 k-mesh for the density of states, spin-polarised): 83 s (5×5×5 k-mesh) and 2.1 min (8×8×8 k-mesh) on 16 vCPUs (AMD EPYC)."]}}